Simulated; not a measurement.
{"material": "P4₂/mnm GeO₂(100) on Fm-3m PbS(100)", "family": "junctions of semiconductors and insulators", "design": {"substrate": "PbS", "film": "GeO2", "fit": 1}, "method": "One abrupt interface between two stoichiometric slabs in vacuum, at 0 K, with the film strained to the substrate. Indices are on the axes of each space group's standard setting. Each crystal was relaxed beforehand in r²SCAN+rVV10 in VASP. The learned potential PET-MAD ranked its faces and endings, and with D3 chose the arrangement, and but for magnetic metals and some other magnets set the film's thinning and inner displacements and each slab's far face, which DFT holds as they are. r²SCAN+rVV10 in our DFT code (PAW, 480 eV, dipole correction) relaxed up to 6 Å on each side of the interface, and the same atoms of each slab alone, for up to three pairs of endings. The values are those of the pair with the highest work of separation less the cost of its two cuts, which is the potential's less what the bare slabs gain in DFT. Band edges are those of the unstrained bulk crystals in HSE06, plus any spin–orbit shift, lined up by the atoms' potentials in each slab's middle, and followed to the interface along any field there. The spin–orbit shifts of PbS are HSE06's own, on that build. They're how far the whole zone's edges move, against the mean potential, when the coupling is turned on. The spin–orbit shifts of GeO₂ are from r²SCAN in VASP.", "check_against_measurements": {"summary": "The valence offsets were compared with published measurements on 103 pairs, whatever face was measured, and the conduction offsets on 40, many of them derived from measured gaps. They were 0.91 and 0.93 eV off (root mean square). Half of the valence offsets were within 0.38 eV, but 19 missed by over 1 eV, and the worst by 3.9 eV. Sorted afterwards, those with a face that is said to be made neutral by a partly filled plane, or with a warning of a field, did no better than predicting no change, and those with a gap of over 6 eV were about 1.2 eV off. The work and the dipole are unchecked. About a fifth of the library was added after this comparison: most of its magnets, ordered alloys and semimetals, every crystal of over 24 atoms, and those with Pr, Nd or a noble gas.", "properties": {"valence offset": {"bar": "missed, with a mean error in a change of 0.92 eV, against a bar of 0.35 and 1.76 for predicting no change", "least_change_taken_as_resolved": "0.95 eV"}, "conduction offset": {"bar": "missed, with a mean error in a change of 0.70 eV, against a bar of 0.35 and 1.42 for predicting no change", "least_change_taken_as_resolved": "0.95 eV"}}}, "known_limit": "Our DFT code often warns that a k-mesh, which is shifted off Γ, lacks the crystal's symmetry. For 107 bulk crystals with that warning, the HSE06 gaps were within 0.1 eV of VASP's. Its effect on the slabs is untested.", "warnings": ["Nothing tests how far the two crystals would react in time, or whether this interface could be grown. Other faces, endings or oxygen contents can give very different values."], "caution": "Some of these results are doubtful; see the notes after them.", "substrate": {"formula": "PbS", "space_group": "Fm-3m", "lattice_lengths_A": [5.944, 5.944, 5.944], "face": "(100)", "cells_in_the_ending": 1, "outer_planes_before_relaxing": "PbS, PbS at 3.0 Å", "on_the_relaxed_bare_face": "each element's outermost atom lies at a depth of 0.0 Å for Pb and 0.0 Å for S", "hse06_gap_eV": 0.3, "r2scan_rvv10_gap_without_spin_orbit_coupling_eV": 0.59, "spin_orbit_coupling_included": true, "bare_ionisation_energy_eV": 4.4, "bare_electron_affinity_eV": 4.1}, "film": {"formula": "GeO2", "space_group": "P4_2/mnm", "lattice_lengths_A": [4.4, 4.4, 2.875], "face": "(100)", "cells_in_the_ending": 1, "outer_planes_before_relaxing": "O, Ge at 0.9 Å, O at 1.7 Å, O at 2.2 Å", "on_the_relaxed_bare_face": "each element's outermost atom lies at a depth of 0.0 Å for O and 1.0 Å for Ge", "note": "The lattice lengths are the unstrained crystal's, and the bare levels the strained film's.", "hse06_gap_eV": 3.75, "r2scan_rvv10_gap_without_spin_orbit_coupling_eV": 2.51, "spin_orbit_coupling_included": true, "bare_ionisation_energy_eV": 9.53, "bare_electron_affinity_eV": 5.78}, "fit": "4 cells of GeO₂(100) on 3 of PbS(100), with [001] along [001], in 53.0 Å² and 144 atoms; the film is strained by +3.4% and +1.3% in the plane and −2.4% along its normal", "values": {"valence_offset_eV": -3.7, "conduction_offset_eV": -0.25, "work_of_separation_J_per_m2": 0.4, "shortest_distance_across_A": 2.96, "interface_dipole_eV": 1.43, "alignment": "staggered (type II), with the lower conduction edge in GeO₂ and the higher valence edge in PbS"}, "standard_errors": {"valence_offset_eV": 0.2, "conduction_offset_eV": 0.2, "interface_dipole_eV": 0.2}, "definitions": {"valence_offset_eV": "The film's valence edge less the substrate's.", "conduction_offset_eV": "The film's conduction edge less the substrate's.", "work_of_separation_J_per_m2": "The energy to part the interface into two relaxed slabs, with the film still strained.", "shortest_distance_across_A": "The shortest distance between an atom of the substrate and one of the film.", "interface_dipole_eV": "How far joining raises the film's levels against the substrate's, from where a common vacuum level puts them.", "standard_errors": "Rough allowances for tied endings, a field in a slab, charge in r²SCAN's bands or a semimetal's gap on the k-mesh. They aren't statistical, and leave out the method's own error."}, "search": ["the learned potential PET-MAD, with D3's dispersion, relaxed 32 placings, and has a work of separation of 0.53 J/m² for this one", "PbS ends, before relaxing and in one cell of its face, in PbS, PbS at 3.0 Å", "GeO₂ ends, before relaxing and in one cell of its face, in O, Ge at 0.9 Å, O at 1.7 Å, O at 2.2 Å"], "other_endings": [], "bonding": "shortest distance across 2.96 Å (O–Pb, the film's atom first); contacts within 1.17 times their covalent radii and 0.7 Å of both atoms' shortest: none", "structure": {"cell_A": [[4.203, 4.203, 0.0], [-8.407, 4.203, 0.0], [0.0, 0.0, 53.76]], "symbols": "Pb S Pb S Pb S Pb S Pb S Pb S Pb S Pb S Pb S Pb S Pb S Pb S Pb S Pb S Pb S Pb S Pb S Pb S Pb S Pb S Pb S Pb S Pb S Pb S O Ge O O Ge O O Ge O O Ge O O Ge O O Ge O O Ge O O Ge O O Ge O O Ge O O Ge O O Ge O O Ge O O Ge O O Ge O O Ge O O Ge O O Ge O O Ge O O Ge O O Ge O O Ge O O Ge O O Ge O O Ge O O Ge O O Ge O O Ge O O Ge O O Ge O O Ge O O Ge O", "substrate_atoms": 48, "positions_from_the_learned_potential_A": [[-2.1, 6.31, 6.62], [-4.2, 4.21, 6.67], [-4.2, 4.2, 9.44], [-2.1, 6.3, 9.4], [-2.1, 6.3, 12.55], [-4.2, 4.2, 12.55], [-4.2, 4.2, 15.52], [-2.1, 6.3, 15.52], [-2.1, 6.3, 18.49], [-4.2, 4.2, 18.49], [-4.2, 4.2, 21.47], [-2.1, 6.3, 21.47], [-2.11, 6.31, 24.58], [-4.21, 4.21, 24.61], [-4.24, 4.12, 27.42], [-2.09, 6.33, 27.32], [-6.3, 6.31, 6.62], [0.01, 0.01, 6.67], [-4.2, 8.4, 9.44], [-6.3, 6.3, 9.4], [2.1, 2.1, 12.55], [0.0, 0.0, 12.55], [-0.0, 0.0, 15.52], [2.1, 2.1, 15.52], [2.1, 2.1, 18.49], [-0.0, 0.0, 18.49], [-0.0, 0.0, 21.47], [-6.3, 6.3, 21.47], [2.09, 2.12, 24.59], [-8.4, 4.21, 24.58], [-4.23, 8.26, 27.52], [2.11, 2.17, 27.29], [-2.1, 2.1, 6.62], [0.01, 4.21, 6.67], [0.0, 4.2, 9.44], [-2.1, 2.1, 9.4], [-2.1, 2.1, 12.55], [-0.0, 4.2, 12.55], [-0.0, 4.2, 15.52], [-2.1, 2.1, 15.52], [-2.1, 2.1, 18.49], [-0.0, 4.2, 18.49], [-0.0, 4.2, 21.47], [-2.1, 2.1, 21.47], [-2.08, 2.09, 24.56], [-0.0, 4.22, 24.52], [-0.09, 4.14, 27.46], [-2.06, 2.16, 27.24], [-0.69, 1.05, 47.14], [2.82, 3.85, 46.18], [-7.98, 4.15, 45.38], [1.94, 4.74, 44.85], [-1.84, 2.22, 44.02], [-4.54, 7.01, 43.16], [-0.86, 1.23, 42.73], [2.88, 3.79, 41.87], [-8.09, 4.26, 41.0], [1.9, 4.78, 40.59], [-1.84, 2.22, 39.72], [-4.53, 7.0, 38.85], [-0.86, 1.22, 38.45], [2.88, 3.79, 37.58], [-8.09, 4.26, 36.7], [1.9, 4.78, 36.3], [-1.84, 2.22, 35.43], [-4.53, 7.0, 34.53], [-0.86, 1.23, 34.12], [2.89, 3.79, 33.29], [-8.05, 4.23, 32.4], [2.01, 4.68, 31.91], [-1.91, 2.27, 31.11], [-4.33, 6.82, 30.11], [-1.74, 6.3, 47.14], [-2.44, 4.9, 46.18], [-0.62, 5.2, 45.38], [-3.32, 5.79, 44.85], [-2.9, 7.47, 44.02], [-1.39, 3.86, 43.16], [-1.91, 6.49, 42.73], [-2.37, 4.84, 41.87], [-0.73, 5.31, 41.0], [-3.36, 5.84, 40.59], [-2.89, 7.47, 39.72], [-1.38, 3.85, 38.85], [-1.91, 6.48, 38.45], [-2.37, 4.84, 37.58], [-0.73, 5.31, 36.7], [-3.36, 5.84, 36.3], [-2.89, 7.47, 35.43], [-1.38, 3.85, 34.53], [-1.91, 6.49, 34.11], [-2.37, 4.84, 33.3], [-0.7, 5.28, 32.42], [-3.25, 5.73, 31.9], [-2.93, 7.51, 31.14], [-1.15, 3.66, 30.1], [1.42, 3.15, 47.14], [0.71, 1.75, 46.18], [-5.88, 6.25, 45.38], [-0.17, 2.64, 44.85], [0.26, 4.32, 44.02], [-6.64, 4.91, 43.16], [1.24, 3.33, 42.73], [0.78, 1.69, 41.87], [-5.98, 6.36, 41.0], [-0.2, 2.68, 40.59], [0.26, 4.32, 39.72], [-6.64, 4.9, 38.85], [1.25, 3.33, 38.45], [0.78, 1.69, 37.58], [-5.98, 6.36, 36.7], [-0.2, 2.68, 36.3], [0.26, 4.32, 35.43], [-6.63, 4.9, 34.53], [1.24, 3.34, 34.11], [0.79, 1.69, 33.29], [-5.96, 6.33, 32.4], [-0.1, 2.58, 31.91], [0.21, 4.36, 31.17], [-6.43, 4.67, 30.1], [-3.84, 4.2, 47.14], [-4.54, 2.8, 46.18], [-2.72, 3.1, 45.38], [-5.42, 3.69, 44.85], [-5.0, 5.37, 44.02], [-3.49, 1.76, 43.16], [-4.01, 4.38, 42.73], [-4.47, 2.74, 41.87], [-2.83, 3.21, 41.0], [-5.46, 3.73, 40.59], [-5.0, 5.37, 39.72], [-3.48, 1.75, 38.85], [-4.01, 4.38, 38.45], [-4.47, 2.74, 37.58], [-2.83, 3.21, 36.7], [-5.46, 3.73, 36.3], [-5.0, 5.37, 35.43], [-3.48, 1.75, 34.53], [-4.01, 4.39, 34.12], [-4.47, 2.74, 33.3], [-2.8, 3.18, 32.4], [-5.35, 3.63, 31.91], [-5.06, 5.43, 31.12], [0.9, 5.74, 30.12]], "relaxed_positions_A": [[-2.1, 6.31, 6.62], [-4.2, 4.21, 6.67], [-4.2, 4.2, 9.44], [-2.1, 6.3, 9.4], [-2.1, 6.3, 12.55], [-4.2, 4.2, 12.55], [-4.2, 4.2, 15.52], [-2.1, 6.3, 15.52], [-2.1, 6.3, 18.49], [-4.2, 4.2, 18.49], [-4.2, 4.2, 21.47], [-2.1, 6.3, 21.47], [-2.11, 6.3, 24.56], [-4.2, 4.21, 24.62], [-4.24, 4.12, 27.43], [-2.07, 6.34, 27.36], [-6.3, 6.31, 6.62], [0.01, 0.01, 6.67], [-4.2, 8.4, 9.44], [-6.3, 6.3, 9.4], [2.1, 2.1, 12.55], [0.0, 0.0, 12.55], [0.0, 0.0, 15.52], [2.1, 2.1, 15.52], [2.1, 2.1, 18.49], [0.0, 0.0, 18.49], [0.0, 0.0, 21.47], [-6.3, 6.3, 21.47], [2.1, 2.1, 24.56], [-8.39, 4.21, 24.57], [-4.24, 8.3, 27.47], [2.14, 2.16, 27.3], [-2.1, 2.1, 6.62], [0.01, 4.21, 6.67], [0.0, 4.2, 9.44], [-2.1, 2.1, 9.4], [-2.1, 2.1, 12.55], [0.0, 4.2, 12.55], [0.0, 4.2, 15.52], [-2.1, 2.1, 15.52], [-2.1, 2.1, 18.49], [0.0, 4.2, 18.49], [0.0, 4.2, 21.47], [-2.1, 2.1, 21.47], [-2.09, 2.08, 24.53], [0.0, 4.22, 24.52], [-0.08, 4.15, 27.39], [-2.05, 2.15, 27.26], [-0.68, 1.04, 47.1], [2.82, 3.84, 46.13], [-7.98, 4.14, 45.34], [1.94, 4.73, 44.81], [-1.84, 2.21, 43.97], [-4.54, 7.0, 43.11], [-0.86, 1.22, 42.69], [2.89, 3.78, 41.83], [-8.08, 4.25, 40.95], [1.9, 4.77, 40.55], [-1.84, 2.21, 39.68], [-4.53, 6.99, 38.81], [-0.85, 1.21, 38.4], [2.89, 3.78, 37.53], [-8.08, 4.25, 36.66], [1.9, 4.77, 36.25], [-1.84, 2.21, 35.38], [-4.53, 7.0, 34.51], [-0.86, 1.23, 34.09], [2.89, 3.79, 33.24], [-8.05, 4.21, 32.39], [2.0, 4.67, 31.86], [-1.92, 2.27, 31.06], [-4.37, 6.84, 30.1], [-1.74, 6.29, 47.1], [-2.44, 4.89, 46.13], [-0.62, 5.19, 45.34], [-3.32, 5.78, 44.81], [-2.89, 7.46, 43.97], [-1.38, 3.85, 43.11], [-1.91, 6.48, 42.69], [-2.37, 4.83, 41.83], [-0.73, 5.3, 40.95], [-3.36, 5.83, 40.55], [-2.89, 7.46, 39.68], [-1.38, 3.84, 38.81], [-1.91, 6.47, 38.4], [-2.37, 4.83, 37.53], [-0.73, 5.3, 36.66], [-3.36, 5.83, 36.25], [-2.89, 7.46, 35.38], [-1.38, 3.85, 34.52], [-1.92, 6.48, 34.09], [-2.37, 4.84, 33.24], [-0.7, 5.26, 32.41], [-3.25, 5.72, 31.86], [-2.94, 7.51, 31.09], [-1.19, 3.68, 30.09], [1.42, 3.14, 47.1], [0.72, 1.74, 46.13], [-5.87, 6.24, 45.34], [-0.16, 2.63, 44.81], [0.26, 4.31, 43.97], [-6.64, 4.9, 43.11], [1.24, 3.32, 42.69], [0.78, 1.68, 41.83], [-5.98, 6.35, 40.95], [-0.2, 2.67, 40.55], [0.26, 4.31, 39.68], [-6.63, 4.89, 38.81], [1.25, 3.32, 38.4], [0.78, 1.68, 37.53], [-5.98, 6.35, 36.66], [-0.2, 2.67, 36.25], [0.26, 4.31, 35.38], [-6.64, 4.9, 34.51], [1.24, 3.33, 34.08], [0.78, 1.68, 33.24], [-5.95, 6.31, 32.39], [-0.1, 2.57, 31.87], [0.2, 4.36, 31.11], [-6.46, 4.7, 30.09], [-3.84, 4.19, 47.1], [-4.54, 2.79, 46.13], [-2.72, 3.09, 45.34], [-5.42, 3.68, 44.81], [-5.0, 5.36, 43.97], [-3.49, 1.75, 43.11], [-4.01, 4.37, 42.69], [-4.47, 2.73, 41.83], [-2.83, 3.2, 40.95], [-5.46, 3.72, 40.55], [-4.99, 5.36, 39.68], [-3.48, 1.74, 38.81], [-4.01, 4.37, 38.4], [-4.47, 2.73, 37.53], [-2.83, 3.2, 36.66], [-5.46, 3.72, 36.25], [-4.99, 5.36, 35.38], [-3.49, 1.75, 34.52], [-4.02, 4.38, 34.09], [-4.47, 2.74, 33.24], [-2.79, 3.16, 32.39], [-5.35, 3.62, 31.87], [-5.07, 5.42, 31.07], [0.86, 5.77, 30.12]], "largest_force_eV_per_A": 0.079}, "notes_on_the_results": {"warnings": ["Spin–orbit coupling may close or invert PbS's gap, so its edges may be out by a few tenths of an eV.", "The slab of GeO₂ carries a field, by which its levels are put 0.18 eV lower at the interface than in its middle. The values are less sure for that.", "In r²SCAN's narrower gaps the two crystals' bands overlap, so charge that passes between them may make the offsets too small.", "The comparison with measurements had no search of the whole zone, and took every spin–orbit shift from r²SCAN, so it doesn't test how the edges of PbS are found here."]}, "run_times": ["structure search with the learned potential PET-MAD and D3 (144 atoms): 468 s on 16 vCPUs (AMD EPYC).", "r²SCAN+rVV10 potentials and edges of a bulk crystal in our DFT code, 2 runs (2 to 6 atoms): 4 to 5 s each on 16 vCPUs (AMD EPYC).", "HSE06 band edges of a bulk crystal in our DFT code, 2 runs (2 to 6 atoms): 5 to 8 s each on 16 vCPUs (AMD EPYC).", "r²SCAN+rVV10 relaxation of a slab in our DFT code, 3 runs (48 to 144 atoms): 27 to 598 s each on 16 vCPUs (AMD EPYC, Intel Xeon).", "r²SCAN+rVV10 single point of a slab in our DFT code, 3 runs (48 to 144 atoms): 19 to 202 s each on 16 vCPUs (AMD EPYC, Intel Xeon).", "HSE06 band edges of PbS, at listed points and over the zone, in our DFT code (2 atoms): 9 s on 16 vCPUs (AMD EPYC).", "HSE06 band edges of PbS over the zone, without and with spin–orbit coupling, each started from r²SCAN, in our DFT code (2 atoms): 54 s on 16 vCPUs (Intel Xeon).", "HSE06 band edges of GeO₂, at listed points and over the zone, in our DFT code (6 atoms): 7 s on 16 vCPUs (AMD EPYC)."]}